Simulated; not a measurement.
{"formula": "TiPd5Ag2", "space_group": "I4/mmm", "property": "Bader charges", "method": {"name": "r²SCAN, with Bader's analysis of the density", "program": "our DFT code", "known_error": "In our tests on over 100 crystals, our DFT code's and VASP's mean charges of an element differed by 0.01 e in the median, and by about 0.3 e at most, in perchlorates, where our DFT code's match a calculation with all the electrons."}, "notes": ["A Bader charge is not an oxidation state: in a salt it's usually smaller, and in an alloy it also counts how the atoms share the space.", "Our own script averages the atoms' charges, and gives any maximum of the density on a bond between two like atoms of a non-metal or metalloid to those atoms.", "Electrons between the atoms, as in an electride, count as an atom's unless the density has a maximum there."], "structure": {"cell": {"a": 4.008, "c": 15.36}, "sites": [["Ti", "2a", 0, 0, 0], ["Pd", "2b", 0, 0, 0.5], ["Pd", "8g", 0, 0.5, 0.1184], ["Ag", "4e", 0, 0, 0.2511]], "relaxed_in": "r²SCAN", "starting_structure": "a guess, made by putting other elements into a known structure and scaling its cell"}, "values": {"mean_charges_e": {"Ti": 1.6, "Pd": -0.35, "Ag": 0.08}, "mean_basin_volumes_Å3": {"Ti": 9.6, "Pd": 16.4, "Ag": 15.8}}, "ground_state": {"method": "r²SCAN", "program": "our DFT code", "energy_above_hull_meV_per_atom": 7, "magnetic_order": "none"}, "run_times": {"this_property": ["Our DFT code, r²SCAN single point with Bader charges (8 atoms, 800 k-points): 18 s on 4 vCPUs (AMD EPYC)."]}}